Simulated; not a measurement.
{"reaction": "TiCl4 + cyclo[CH2SiH2CH2SiH2] → Ti(CH2SiH2CH2SiH2Cl)Cl3", "site": "cyclo[CH2SiH2CH2SiH2] stands for a carbosilane ring of two Si. The surface is a low-k SiOCH.", "what": "Exchange, which opens the ring. It breaks Ti–Cl and Si–C, and makes Ti–C and Si–Cl.", "about": "In area-selective deposition, unwanted growth often starts at a few sites or flaws of the surface that should stay bare. This is one first reaction at such a site, of a precursor, a fragment of one, an inhibitor, a co-reactant or a by-product. The second reactant is a small molecule that stands for one site of a surface, and its other groups only cap the bonds that would go on into the solid. It's free in the gas, so it lacks the solid's stiffness, crowding and neighbouring sites, and a cap that bends round and binds can set a value or a trend. Each molecule is taken as a monomer, though some dimerise, as many of Al's do. The entropies and rates are those of two free molecules, so they don't give a chance of sticking to a surface. The reaction was listed by rule, so the same pair may react faster in another way, and its molecules may never have been made. A complex may be held by a cap, and needn't be the lowest. Formulas show which atoms were joined at the start, and no multiple bonds.", "method": {"program": "PySCF 2.15.1, in Gaussian basis sets with density fitting. Elements beyond Kr have scalar-relativistic core potentials, and lighter ones no relativity.", "search": "The learned potential OrbMol-v2 searched each molecule's shapes, conformers and spins. It sought the path from random guesses with the bonds half made, and by drawing the free molecules together, and followed each saddle down on both sides. Isomers of one complex are taken to interconvert freely.", "structures": "The lowest few forms of each molecule and the lowest path's saddles were relaxed in ωB97X-D3(BJ), in def2-TZVP with def2-SVP on C and H. So were that path's intermediates, and the reactants' complex and the deepest one where the potential binds them by over 34 kJ/mol, in one whole spin. That functional also gave the harmonic vibrations (by finite differences), the dipoles, the Mayer bond orders and the Hirshfeld charges, whose free atoms are spherical, spin-restricted Hartree–Fock ones.", "energies": "Single points on those structures in def2-TZVPD, with no counterpoise correction. ωB97M-V is the main method, and each molecule has the spin that is lowest in it. Open shells are unrestricted, and so is a singlet saddle, pair's complex or molecule with a partly filled d shell, where ωB97X-D3(BJ) finds that lower. Those states were tested for stability only in that functional, from which the others start. The d⁰ molecules of Cr, Ru and Os were tested too, unless a doubt says otherwise, but are taken as open shells only where all four functionals prefer that by 8 kJ/mol or more, since exact exchange favours it. Other singlet molecules are restricted and untested. r²SCAN has no exact exchange, and usually puts barriers too low. Spin–orbit coupling is left out, but for the levels of free O, OH and halogen atoms, which are from separate first-order PBE0 runs in our DFT code.", "CCSD(T)": "On restricted Hartree–Fock orbitals with a frozen core, in def2-TZVPP, plus MP2's change on going to def2-QZVPP. It isn't extrapolated to a complete basis. Transition metals' outer s and p shells, and the d shells of Ga to Br and In to I, are correlated in these valence bases with no counterpoise correction, which overbinds their saddles and complexes (by up to 26 kJ/mol, or 39%, in a few tests in MP2).", "thermal_terms": "Ideal gases at 1 bar, of rigid rotors with unscaled harmonic vibrations, each in one conformer. The entropy of modes under about 100 cm⁻¹ is damped by Grimme's formula. All the methods share these terms.", "rates": "Transition-state theory from the free reactants over each saddle, with Eckart's tunnelling. That is in series with their meeting, as hard spheres 5 Å across, and with the products' parting, by detailed balance with such a meeting (or for a single product, with its falling apart at kT/h). They're forward rates, in the limit of high pressure, with any complex in a steady state. An error of 10 kJ/mol changes one eightfold at 300 °C. The shared entropies' error can be tenfold too, and isn't in the spread."}, "known_errors": ["Against measurements on small molecules, ωB97M-V missed three of our five marks. Its reaction enthalpies are off by 7 kJ/mol on average (8%) in 27 cases with no transition metal, which passed, and by 20 (24%) in 14 with one, which missed. Its 16 rates of abstraction are off threefold on average, which passed. Its 12 other rates are off twentyfold, and their changes between like cases by 106%, which missed. The worst are its only two of transition metals: Ti(NMe2)4 with NH3 is ten million times too slow, for no known reason, and Fe(CO)4 with H2, which changes spin, 20,000 times too fast. Its 20 activation energies are off by 7 kJ/mol (42%), which missed. In that order CCSD(T), which lacks that Ti case, is off by 6%, 16%, elevenfold, eightfold and 21%. Four more cases have no calculated rate. Nearly all the rates are of silanes and germanes, and none is of Mo, W, Ru, Rh or Ir, nor of an exchange between centres, a silylation, an addition to an oxo or a transfer of O.", "In 47 random cases with a rate, most of them small, a separate search from other random starts gave one over ten times higher in 1 (2%), by 300,000 times, and over ten times lower in 2.", "DFT refines only the potential's lowest saddle for a stage, unless that fails. ", "No site's model was checked against a measurement on a surface. So a small difference between two sites may be chance."], "molecules": {"TiCl4": {"spin": "singlet", "reacting_bonds": ["Ti–Cl 2.16 Å, order 1.20"], "dipole_D": 0.0, "symmetry_number": 12}, "cyclo[CH2SiH2CH2SiH2]": {"spin": "singlet", "reacting_bonds": ["Si–C 1.89 Å, order 1.03"], "charges_e": ["Si +0.34"], "dipole_D": 0.4, "symmetry_number": 2}, "Ti(CH2SiH2CH2SiH2Cl)Cl3": {"spin": "singlet", "reacting_bonds": ["Ti–C 1.99 Å, order 1.16", "Si–Cl 2.07 Å, order 1.08"], "dipole_D": 1.79, "symmetry_number": 1}}, "the_parted_bond_in_the_product": "Ti–Cl 4.46 Å, order 0.00", "reaction_enthalpy_at_298_K_kJ_mol": {"ωB97M-V": -51.3, "PW6B95-D3(BJ)": -42.5, "PBE0-D3(BJ)": -44.1, "r²SCAN-D4": -33.6, "CCSD(T)": -45.6, "range": "17.7 kJ/mol, 41% of their mean size", "signs": "agree"}, "of_which_zero_point_kJ_mol": 3.7, "reaction_entropy_at_298_K_J_mol_K": -141.4, "ωB97M-V_reaction_free_energy_at_1_bar_kJ_mol": {"100 °C": 2.7, "200 °C": 18.4, "300 °C": 34.2, "400 °C": 49.9}, "paths": [{"whole_spin": "singlet", "tries": 128, "path": "The lowest found. A lower one may exist.", "stages": [{"saddle_between": "the reactants' complex and the product, by descents on the potential, whose saddle is like this one", "imaginary_mode_cm-1": "250i", "enthalpy_over_the_free_reactants_at_298_K_kJ_mol": {"ωB97M-V": 122.1, "PW6B95-D3(BJ)": 110.9, "PBE0-D3(BJ)": 114.8, "r²SCAN-D4": 125.6, "CCSD(T)": 125.0, "range": "14.7 kJ/mol, 12% of their mean size", "signs": "agree"}, "of_which_zero_point_kJ_mol": 6.4, "entropy_at_298_K_J_mol_K": -172.8, "parting": ["Ti–Cl 2.44 Å, order 0.66", "Si–C 2.24 Å, order 0.49"], "forming": ["Ti–C 2.17 Å, order 0.76", "Si–Cl 2.41 Å, order 0.54"], "other_bonds_between_the_two": ["Ti–H 2.13 Å, order 0.14", "Ti–Si 2.99 Å, order 0.14"], "charge_on_the_first_reactants_atoms_e": -0.1, "structure_Å": "Ti 0.00 0.00 0.00; Cl 0.06 0.05 2.44; Cl 1.95 -0.97 -0.06; Cl -0.15 0.52 -2.14; Cl -1.80 -1.24 0.13; C -0.05 2.12 0.47; H -1.11 1.79 0.32; H 0.27 2.64 -0.44; Si 1.70 1.69 1.79; H 2.68 0.69 2.28; H 2.45 2.38 0.70; C 1.11 2.98 2.99; H 1.83 3.81 3.08; H 0.85 2.59 3.98; Si -0.35 3.34 1.91; H -1.66 3.02 2.53; H -0.38 4.72 1.35"}]}], "rates": {"°C": [100, 200, 300, 400], "log10_rate_constant_cm3_per_molecule_and_s": {"ωB97M-V": [-32.6, -28.8, -26.3, -24.6], "PW6B95-D3(BJ)": [-31.0, -27.6, -25.3, -23.7], "PBE0-D3(BJ)": [-31.5, -28.0, -25.7, -24.0], "r²SCAN-D4": [-33.1, -29.2, -26.7, -24.8], "CCSD(T)": [-33.0, -29.1, -26.6, -24.8], "range": [2.1, 1.6, 1.4, 1.1]}, "ωB97M-V_log10_chance_per_collision": [-23.0, -19.3, -16.9, -15.2], "ωB97M-V_limited_at_300_°C_by": "a saddle", "ωB97M-V_tunnelling_factor_at_the_highest_saddle": [1.0, 1.0, 1.0, 1.0]}, "run_times": ["search over shapes, conformers and spins, with the learned potential OrbMol-v2, 3 runs (5 to 17 atoms): 18 to 71 s each on 4 vCPUs (AMD EPYC, Intel Xeon).", "ωB97X-D3(BJ) relaxations and vibrations, and single points in four functionals, in PySCF (5 atoms): 186 s on 8 vCPUs (AMD EPYC).", "ωB97X-D3(BJ) relaxations and vibrations, and single points in four functionals, in PySCF (12 atoms): 348 s on 4 vCPUs (AMD EPYC).", "ωB97X-D3(BJ) relaxations and vibrations, and single points in four functionals, in PySCF (17 atoms): 2,192 s on 16 vCPUs (AMD EPYC).", "search for a reaction's path, with the learned potential OrbMol-v2, 2 runs (17 atoms): 445 to 512 s each on 16 vCPUs (AMD EPYC).", "ωB97X-D3(BJ) saddle search and vibrations, and single points in four functionals, in PySCF (17 atoms): 1,364 s on 16 vCPUs (AMD EPYC).", "CCSD(T) in a triple-zeta basis, and MP2 in that and a quadruple-zeta one, in PySCF, 2 runs (17 atoms): 5,260 to 6,363 s each on 32 vCPUs (AMD EPYC).", "CCSD(T) in a triple-zeta basis, and MP2 in that and a quadruple-zeta one, in PySCF, 2 runs (5 to 12 atoms): 423 to 430 s each on 8 vCPUs (AMD EPYC, Intel Xeon)."]}